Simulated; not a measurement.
{"material": "I4₁/a SrZnF₄(101) on I-42d CuGaSe₂(101)", "family": "junctions of semiconductors and insulators", "design": {"substrate": "CuGaSe2", "film": "SrZnF4", "fit": 1}, "method": "One abrupt interface between two stoichiometric slabs in vacuum, at 0 K, with the film strained to the substrate. Indices are on the axes of each space group's standard setting. Each crystal was relaxed beforehand in r²SCAN+rVV10 in VASP. The learned potential PET-MAD ranked its faces and endings, and with D3 chose the arrangement, and but for magnetic metals and some other magnets set the film's thinning and inner displacements and each slab's far face, which DFT holds as they are. r²SCAN+rVV10 in our DFT code (PAW, 480 eV, dipole correction) relaxed up to 6 Å on each side of the interface, and the same atoms of each slab alone, for up to three pairs of endings. The values are those of the pair with the highest work of separation less the cost of its two cuts, which is the potential's less what the bare slabs gain in DFT. Band edges are those of the unstrained bulk crystals in HSE06, plus any spin–orbit shift from r²SCAN in VASP, lined up by the atoms' potentials in each slab's middle, and followed to the interface along any field there.", "check_against_measurements": {"summary": "The valence offsets were compared with published measurements on 103 pairs, whatever face was measured, and the conduction offsets on 40, many of them derived from measured gaps. They were 0.91 and 0.93 eV off (root mean square). Half of the valence offsets were within 0.38 eV, but 19 missed by over 1 eV, and the worst by 3.9 eV. Sorted afterwards, those with a face that is said to be made neutral by a partly filled plane, or with a warning of a field, did no better than predicting no change, and those with a gap of over 6 eV were about 1.2 eV off. The work and the dipole are unchecked. About a fifth of the library was added after this comparison: most of its magnets, ordered alloys and semimetals, every crystal of over 24 atoms, and those with Pr, Nd or a noble gas.", "properties": {"valence offset": {"bar": "missed, with a mean error in a change of 0.92 eV, against a bar of 0.35 and 1.76 for predicting no change", "least_change_taken_as_resolved": "0.95 eV"}, "conduction offset": {"bar": "missed, with a mean error in a change of 0.70 eV, against a bar of 0.35 and 1.42 for predicting no change", "least_change_taken_as_resolved": "0.95 eV"}}}, "known_limit": "Our DFT code often warns that a k-mesh, which is shifted off Γ, lacks the crystal's symmetry. For 107 bulk crystals with that warning, the HSE06 gaps were within 0.1 eV of VASP's. Its effect on the slabs is untested.", "warnings": ["Nothing tests how far the two crystals would react in time, or whether this interface could be grown. Other faces, endings or oxygen contents can give very different values."], "caution": "Some of these results are doubtful; see the notes after them.", "substrate": {"formula": "CuGaSe2", "space_group": "I-42d", "lattice_lengths_A": [5.594, 5.594, 11.04], "face": "(101)", "cells_in_the_ending": 1, "outer_planes_before_relaxing": "Se, Ga at 0.6 Å, Se at 1.3 Å, Ga at 1.9 Å", "on_the_relaxed_bare_face": "each element's outermost atom lies at a depth of 0.0 Å for Se, 1.2 Å for Ga and 3.0 Å for Cu", "hse06_gap_eV": 1.36, "r2scan_rvv10_gap_without_spin_orbit_coupling_eV": 0.59, "spin_orbit_coupling_included": true, "bare_ionisation_energy_eV": 5.65, "bare_electron_affinity_eV": 4.28}, "film": {"formula": "SrZnF4", "space_group": "I4_1/a", "lattice_lengths_A": [5.427, 5.427, 11.55], "face": "(101)", "cells_in_the_ending": 1, "outer_planes_before_relaxing": "F, Zn at 0.4 Å, F at 0.8 Å, F at 1.2 Å", "on_the_relaxed_bare_face": "each element's outermost atom lies at a depth of 0.0 Å for F, 0.8 Å for Zn and 1.4 Å for Sr", "note": "The lattice lengths are the unstrained crystal's, and the bare levels the strained film's.", "hse06_gap_eV": 7.66, "r2scan_rvv10_gap_without_spin_orbit_coupling_eV": 5.89, "spin_orbit_coupling_included": true, "bare_ionisation_energy_eV": 9.98, "bare_electron_affinity_eV": 2.32}, "fit": "1 cell of SrZnF₄(101) on 1 of CuGaSe₂(101), with [010] along [010], in 34.6 Å² and 88 atoms; the film is strained by +3.1% and −3.0% in the plane and −0.2% along its normal", "values": {"valence_offset_eV": -4.14, "conduction_offset_eV": 2.15, "work_of_separation_J_per_m2": 0.82, "shortest_distance_across_A": 1.83, "interface_dipole_eV": 0.19, "alignment": "straddling (type I), with the lower conduction edge in CuGaSe₂ and the higher valence edge in CuGaSe₂"}, "standard_errors": {}, "definitions": {"valence_offset_eV": "The film's valence edge less the substrate's.", "conduction_offset_eV": "The film's conduction edge less the substrate's.", "work_of_separation_J_per_m2": "The energy to part the interface into two relaxed slabs, with the film still strained.", "shortest_distance_across_A": "The shortest distance between an atom of the substrate and one of the film.", "interface_dipole_eV": "How far joining raises the film's levels against the substrate's, from where a common vacuum level puts them."}, "search": ["the learned potential PET-MAD, with D3's dispersion, relaxed 64 placings of 2 pairs of endings, and has a work of separation of 0.83 J/m² for this one", "CuGaSe₂ ends, before relaxing and in one cell of its face, in Se, Ga at 0.6 Å, Se at 1.3 Å, Ga at 1.9 Å", "SrZnF₄ ends, before relaxing and in one cell of its face, in F, Zn at 0.4 Å, F at 0.8 Å, F at 1.2 Å"], "other_endings": ["in the same DFT with CuGaSe₂ ending in Cu, Se at 0.6 Å, Cu at 1.2 Å, Se at 1.9 Å, which ranks 0.17 J/m² behind: valence offset −4.52 eV, conduction offset +1.77 eV, dipole −0.09 eV and work of separation 0.65 J/m², with a bare ionisation energy of 5.54 eV for CuGaSe₂ and F–Cu nearest across (its joined cell's furthest atom, of F, moved 0.67 Å)"], "bonding": "shortest distance across 1.83 Å (F–Ga, the film's atom first); contacts within 1.17 times their covalent radii and 0.7 Å of both atoms' shortest: F–Ga 2.9 per nm² at 1.83 Å, Zn–Se 2.9 per nm² at 2.41 Å, Sr–Se 2.9 per nm² at 3.42 Å", "structure": {"cell_A": [[5.594, 0.0, 0.0], [2.797, 6.188, 0.0], [0.0, 0.0, 57.6]], "symbols": "Cu Se Cu Se Ga Se Ga Se Cu Se Cu Se Ga Se Ga Se Cu Se Cu Se Ga Se Ga Se Cu Se Cu Se Ga Se Ga Se Cu Se Cu Se Ga Se Ga Se F Zn F F Sr F F Sr F F Zn F F Zn F F Sr F F Sr F F Zn F F Zn F F Sr F F Sr F F Zn F F Zn F F Sr F F Sr F F Zn F", "substrate_atoms": 40, "positions_from_the_learned_potential_A": [[5.51, 0.38, 7.46], [3.81, 1.67, 6.77], [5.27, 2.95, 8.06], [4.3, 5.23, 8.36], [2.88, 1.01, 8.86], [1.42, 2.84, 9.61], [2.8, 4.75, 10.21], [4.19, 0.42, 10.84], [5.59, 2.27, 11.45], [4.22, 4.13, 12.07], [5.59, 5.99, 12.69], [1.4, 1.65, 13.3], [2.8, 3.53, 13.94], [6.97, 5.39, 14.57], [5.59, 1.06, 15.19], [4.2, 2.94, 15.83], [5.59, 4.79, 16.44], [1.42, 0.47, 17.06], [2.8, 2.33, 17.68], [6.99, 4.18, 18.29], [2.8, 6.06, 18.93], [4.17, 1.73, 19.56], [5.59, 3.59, 20.18], [4.2, 5.47, 20.82], [2.8, 1.13, 21.43], [1.42, 2.99, 22.05], [2.8, 4.86, 22.68], [4.2, 0.52, 23.28], [5.59, 2.4, 23.92], [4.17, 4.26, 24.55], [5.59, 6.12, 25.17], [1.37, 1.77, 25.84], [2.72, 3.66, 26.36], [7.01, 5.54, 27.03], [5.59, 1.17, 27.77], [4.21, 3.07, 28.15], [5.64, 4.87, 28.9], [1.48, 0.61, 29.65], [2.79, 2.65, 30.01], [6.97, 4.36, 30.73], [3.74, 0.71, 50.83], [4.73, 2.08, 50.03], [6.09, 3.57, 50.08], [3.54, 3.6, 49.83], [4.97, 5.6, 49.45], [0.65, 1.21, 49.14], [3.59, 1.19, 48.2], [1.96, 3.11, 48.11], [3.04, 5.26, 47.64], [5.8, 4.65, 47.33], [4.89, 0.54, 46.89], [6.17, 1.91, 46.45], [3.42, 2.99, 46.07], [4.86, 4.21, 45.68], [3.9, 0.28, 45.25], [3.89, 5.67, 44.88], [2.04, 1.7, 44.46], [6.24, 3.75, 44.42], [3.44, 3.33, 43.27], [7.64, 5.38, 43.23], [5.79, 1.41, 42.82], [2.98, 0.62, 42.44], [4.82, 2.87, 42.01], [6.24, 4.11, 41.6], [3.44, 5.21, 41.19], [2.06, 0.26, 40.78], [3.9, 2.52, 40.35], [1.09, 1.72, 39.97], [2.04, 3.94, 39.56], [6.24, 5.99, 39.52], [3.44, 5.57, 38.36], [4.84, 1.43, 38.33], [5.79, 3.65, 37.91], [2.98, 2.85, 37.53], [4.83, 5.11, 37.13], [3.44, 0.16, 36.67], [0.69, 1.21, 36.25], [2.17, 2.36, 35.87], [4.03, 4.71, 35.43], [6.83, 3.82, 35.0], [7.68, 6.07, 34.67], [3.61, 2.0, 34.66], [6.26, 1.53, 33.27], [4.97, 3.54, 33.43], [5.8, 5.87, 33.06], [3.25, 5.06, 32.74], [1.51, 0.35, 32.04], [3.81, 2.28, 31.48]], "relaxed_positions_A": [[5.51, 0.38, 7.46], [3.81, 1.67, 6.77], [5.27, 2.95, 8.06], [4.3, 5.23, 8.36], [2.88, 1.01, 8.86], [1.42, 2.84, 9.61], [2.8, 4.75, 10.21], [4.19, 0.42, 10.84], [5.59, 2.27, 11.45], [4.22, 4.13, 12.07], [5.59, 5.99, 12.69], [1.4, 1.65, 13.3], [2.8, 3.53, 13.94], [6.97, 5.39, 14.57], [5.59, 1.06, 15.19], [4.2, 2.94, 15.83], [5.59, 4.79, 16.44], [1.42, 0.47, 17.06], [2.8, 2.33, 17.68], [6.99, 4.18, 18.29], [2.8, 6.06, 18.93], [4.17, 1.73, 19.56], [5.59, 3.59, 20.18], [4.2, 5.47, 20.82], [2.8, 1.13, 21.43], [1.42, 2.99, 22.05], [2.8, 4.86, 22.68], [4.2, 0.52, 23.28], [5.59, 2.4, 23.92], [4.17, 4.26, 24.55], [5.59, 6.12, 25.17], [1.38, 1.78, 25.84], [2.75, 3.66, 26.37], [7.02, 5.53, 27.03], [5.58, 1.19, 27.73], [4.21, 3.08, 28.17], [5.63, 4.89, 28.9], [1.46, 0.62, 29.64], [2.78, 2.65, 30.02], [6.95, 4.36, 30.75], [3.75, 0.68, 50.81], [4.75, 2.05, 50.01], [6.1, 3.54, 50.06], [3.56, 3.57, 49.81], [4.98, 5.57, 49.43], [0.67, 1.18, 49.12], [3.61, 1.16, 48.18], [1.98, 3.08, 48.09], [3.06, 5.24, 47.62], [5.81, 4.62, 47.31], [4.9, 0.51, 46.87], [6.19, 1.88, 46.43], [3.44, 2.96, 46.05], [4.88, 4.18, 45.66], [3.92, 0.25, 45.23], [3.91, 5.64, 44.85], [2.06, 1.67, 44.44], [6.26, 3.72, 44.4], [3.46, 3.3, 43.25], [7.66, 5.35, 43.21], [5.81, 1.38, 42.8], [3.0, 0.59, 42.42], [4.84, 2.84, 41.98], [6.25, 4.08, 41.58], [3.46, 5.18, 41.17], [2.08, 0.23, 40.76], [3.92, 2.49, 40.33], [1.11, 1.69, 39.95], [2.06, 3.91, 39.54], [6.26, 5.96, 39.5], [3.46, 5.54, 38.34], [4.86, 1.4, 38.31], [5.81, 3.62, 37.89], [3.0, 2.83, 37.51], [4.84, 5.08, 37.1], [3.47, 0.12, 36.68], [0.71, 1.19, 36.25], [2.16, 2.38, 35.84], [4.0, 4.67, 35.43], [6.8, 3.83, 35.0], [7.69, 6.07, 34.64], [3.61, 1.99, 34.67], [6.29, 1.52, 33.28], [4.96, 3.52, 33.41], [5.78, 5.87, 33.11], [3.27, 5.06, 32.73], [1.55, 0.35, 32.03], [3.76, 2.26, 31.52]], "largest_force_eV_per_A": 0.048}, "notes_on_the_results": {"warnings": ["The crystals have begun to react or mix, and the values include that. These atoms have lost at least half of their shortest bonds to their own crystal, and are bonded to the other: 1 F of SrZnF₄ (from Zn to Ga)."]}, "run_times": ["structure search with the learned potential PET-MAD and D3 (88 atoms): 309 s on 16 vCPUs (AMD EPYC).", "r²SCAN+rVV10 potentials and edges of a bulk crystal in our DFT code, 2 runs (8 to 12 atoms): 7 to 11 s each on 16 vCPUs (AMD EPYC, Intel Xeon).", "HSE06 band edges of a bulk crystal in our DFT code, 2 runs (8 to 12 atoms): 14 to 19 s each on 16 vCPUs (AMD EPYC).", "r²SCAN+rVV10 relaxation of a slab in our DFT code, 5 runs (40 to 88 atoms): 58 to 520 s each on 16 vCPUs (AMD EPYC).", "r²SCAN+rVV10 single point of a slab in our DFT code, 5 runs (40 to 88 atoms): 23 to 110 s each on 16 vCPUs (AMD EPYC, Intel Xeon)."]}